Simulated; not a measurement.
{"property": "nucleation of a metal on a surface: a small cluster, flat against heaped", "metal": "Sn", "atoms": 3, "substrate": "bare Si(100), with buckled dimers (p(2×2))", "series": ["Sn clusters on bare Si(100), with buckled dimers (p(2×2)), by the number of atoms", "Clusters of 3 atoms on bare Si(100), with buckled dimers (p(2×2)), by the metal", "Clusters of 3 Sn atoms, by the substrate"], "slab": "The slab was cut from the bulk crystal, with 7 atomic layers and an H-capped back. The lowest 2 layers and their H are held. Its cell has 72 atoms. The p(2×2) buckling stands in for the real face's closely related c(4×2).", "method": "Plane-wave PAW DFT, with a dipole correction, a 2×2 k-mesh shifted off Γ and 0.03 eV of Gaussian smearing, from which the energies are extrapolated to none. r²SCAN+rVV10 (cutoff 510 eV) chose the structures. PBEsol (510 eV) and rev-vdW-DF2 (510 eV) relaxed those again wherever they give a value, with no wider search. All are on r²SCAN+rVV10's lattice. In the DFT code each final energy had a search for lower electronic states with collinear spins, which doesn't try every magnetic order. There is no spin–orbit, zero-point or thermal term, and no vibrations were calculated. The free atom is in each method's lowest state, which needn't be the real atom's.", "search": "The learned potentials PET-MAD-S v1.6.0 and PET-OMat-S v1.0.0 (with D3) and a third one relaxed 370 random, grown and altered starts, and any that split or came within 4.3 Å of its periodic image was dropped. r²SCAN+rVV10 at 450 eV on a 1×1 k-mesh shifted off Γ began to relax 15 of their low structures, and went on with 4, of which 2 had the full settings. A potential also chose some of the relaxations' steps, but every structure here ends on DFT's own forces (at most 0.06 eV/Å, or 0.08 in the other relaxed methods). In rev-vdW-DF2 the lone adatom is a lower one, at another site or spin than the one that is printed, from a separate search for its diffusion in the same cell. The clusters had no such search, so that is left out of the agreement on the binding's sign.", "definitions": "A cluster is heaped if an atom sits on top of others, or stands over 1.2 Å above one and clearly further from the slab, so an upright one counts. Any other is called flat, and can be tilted, puckered or even three-dimensional. Either may be a saddle. One under which a bond of the slab has parted counts apart, as reacted. Reactions, alloying and defects weren't searched for. But for their difference, the energies are of the lower of flat and heaped, and a positive binding is a gain.", "known_errors": "This method missed our own marks against measurements. In r²SCAN+rVV10, dimers' binding on metals had a median error of 47% (0.09 eV; always guessing the measured median gives 34%), too strong in 6 of 14, with the right sign in 10 of 11 changes over 0.1 eV. Lone atoms' binding, nearly all on metals, had a median error of 26% (0.53 eV; always guessing the measured median gives 15%), too strong in 21 of 26, with the right sign in 48 of 62 changes over 0.1 eV. Whether the flat cluster of six is the lower gave the observed wetting in 50 of 59 pairs, and wrongly said 'wets' in 9 and 'does not wet' in 0, while guessing that metals alone are wetted gets 50. No nitride, silica or passivated face was among these. A search of twice the effort from another seed, on 25 random pairs of this sort, ended over 0.1 eV lower for 8 of 129 structures and as much higher for 1 (by at most 1.2 eV, or 11% of that one's binding against free atoms). It found 6 forms that the first hadn't, and missed 3. With a denser mesh (and a metal one layer thicker) or a wider sheet, the binding per atom of 12 clusters of four against free atoms moved by at most 0.09 eV (2%). Heaped less flat moved by at most 0.11 eV (10% of its mean size), but for one case whose new search missed the lowest heap, by 2.0 eV.", "doubts": ["Some of these results are doubtful; see the notes after them."], "energies_eV": {"heaped less flat, for the whole cluster (positive if flat is lower)": {"r²SCAN+rVV10": 2.21, "PBEsol": 1.83, "rev-vdW-DF2": 1.8}, "binding per atom, against lone adatoms": {"r²SCAN+rVV10": 0.35, "PBEsol": 0.32, "rev-vdW-DF2": 0.32}, "binding of the last atom, against a lone adatom": {"r²SCAN+rVV10": 0.48, "PBEsol": 0.53, "rev-vdW-DF2": 0.52}, "binding per atom, against free atoms": {"r²SCAN+rVV10": 3.84, "PBEsol": 3.87, "rev-vdW-DF2": 3.63}}, "agreement_on_the_sign": {"heaped less flat, for the whole cluster (positive if flat is lower)": "all 3 methods agree", "binding per atom, against lone adatoms": "all 2 methods agree"}, "structures_in_r²SCAN+rVV10": {"surface_cell_ang": [[10.87, 0.0], [0.0, 10.87]], "flat": {"shape": "planar", "raised_atoms": 0, "distances_between_neighbours_ang": [3.06, 3.17], "each_atom's_nearest_in_the_slab_ang": ["Si 2.80, Si 2.80", "Si 2.70, Si 2.70, Si 2.91", "Si 2.76, Si 2.76"], "heights_over_the_clean_slab's_highest_atom_but_H_ang": [1.77, 1.06, 1.78], "largest_move_of_a_slab_atom_but_H_ang": 0.71, "atoms'_Hirshfeld_moments_muB": [0.0, 0.0, 0.0], "moment_of_the_cell_muB": 0.0, "highest_filled_and_lowest_empty_level_on_the_mesh_from_the_vacuum_eV": [-4.53, -3.91], "binding_within_the_cluster_lifted_off_and_frozen_eV": 4.05, "binding_of_that_frozen_cluster_to_the_slab_eV": 7.46, "distance_to_its_periodic_image_ang": 7.9, "atoms_from_its_middle_ang": ["Sn 2.13 -2.13 0.24", "Sn 0.02 -0.03 -0.48", "Sn -2.15 2.16 0.24"], "nearest_slab_atoms_ang": ["Si -2.16 -0.45 -2.00", "Si 0.45 2.16 -1.99", "Si -1.24 3.81 -1.77", "Si -3.81 1.24 -1.77", "Si 1.54 -4.06 -1.71", "Si 4.06 -1.54 -1.71", "Si -0.40 0.40 -3.32"]}, "heaped": {"shape": "planar", "raised_atoms": 1, "distances_between_neighbours_ang": [2.81, 2.84, 3.02], "each_atom's_nearest_in_the_slab_ang": ["Si 2.59, Si 2.84", "Si 2.68, Si 2.84", "Si 4.63"], "heights_over_the_clean_slab's_highest_atom_but_H_ang": [1.95, 1.63, 4.15], "largest_move_of_a_slab_atom_but_H_ang": 0.43, "bader_charge_e": 0.4, "atoms'_Hirshfeld_moments_muB": [0.0, 0.0, 0.0], "moment_of_the_cell_muB": 0.0, "highest_filled_and_lowest_empty_level_on_the_mesh_from_the_vacuum_eV": [-4.56, -3.98], "binding_within_the_cluster_lifted_off_and_frozen_eV": 5.58, "binding_of_that_frozen_cluster_to_the_slab_eV": 3.72, "distance_to_its_periodic_image_ang": 7.9, "atoms_from_its_middle_ang": ["Sn -0.01 1.60 -0.62", "Sn -0.14 -1.40 -0.95", "Sn 0.15 -0.19 1.57"], "nearest_slab_atoms_ang": ["Si -0.69 2.07 -3.08", "Si -1.72 -2.21 -2.96", "Si 0.92 0.29 -2.97", "Si 0.04 -1.44 -4.30"]}}, "lone_adatom": {"binding_against_the_free_atom_eV": {"r²SCAN+rVV10": 3.48, "PBEsol": 3.55, "rev-vdW-DF2": 3.31}, "in_r²SCAN+rVV10": {"each_atom's_nearest_in_the_slab_ang": ["Si 2.67, Si 2.67, Si 2.79"], "heights_over_the_clean_slab's_highest_atom_but_H_ang": [0.97], "largest_move_of_a_slab_atom_but_H_ang": 0.56, "bader_charge_e": 0.41, "atoms'_Hirshfeld_moments_muB": [0.0], "moment_of_the_cell_muB": 0.0, "highest_filled_and_lowest_empty_level_on_the_mesh_from_the_vacuum_eV": [-4.91, -4.32]}}, "free_atom's_unpaired_electrons": {"r²SCAN+rVV10": 2.0, "PBEsol": 2.0, "rev-vdW-DF2": 2.0, "HSE06+D3(BJ)": 2.0}, "clean_slab_in_r²SCAN+rVV10": {"band_edges_from_the_vacuum_on_a_2x2_mesh_through_Gamma_eV": [-5.36, -4.98]}, "other_runs": "Those of the lone adatom, the clean slab and the other references are in this pair's record of two atoms, and each smaller cluster's in its own.", "notes_on_the_results": {"doubts": ["Under the lone adatom, a slab atom over 4.5 Å away moved by 0.5 Å, so its energy may include a change of the surface itself.", "The program questioned the state or energy of the lone adatom in HSE06+D3(BJ) (dispersion_reference_change), the free atom in PBEsol (fractionally_occupied_shell), the free atom in rev-vdW-DF2 (fractionally_occupied_shell) and the clean slab in HSE06+D3(BJ) (dispersion_reference_change)."]}, "run_times": ["relaxations with a learned potential, and not DFT, 4 runs (75 atoms): 1 to 11 s each on one shared H100.", "search for a cluster's structures on the learned potential PET-MAD-S v1.6.0 (75 atoms): 509 s on 8 vCPUs (AMD EPYC).", "search for a cluster's structures on the learned potential PET-OMat-S v1.0.0 (75 atoms): 351 s on 8 vCPUs (AMD EPYC).", "r²SCAN+rVV10 points of a first look at a cluster, in the DFT code, 10 runs (75 atoms): 66 to 203 s each on 8 vCPUs (AMD EPYC, AMD EPYC 9755, Intel Xeon).", "r²SCAN+rVV10 points of a first look at a cluster (first steps chosen on PET-MAD-S v1.6.0, corrected to them), in the DFT code, 3 runs (75 atoms): 124 to 202 s each on 8 vCPUs (AMD EPYC, Intel Xeon).", "r²SCAN+rVV10 points of a first look at a cluster (first steps chosen on PET-OMat-S v1.0.0, corrected to them), in the DFT code, 2 runs (75 atoms): 150 to 179 s each on 8 vCPUs (AMD EPYC, AMD EPYC 9755).", "r²SCAN+rVV10 points that relax a cluster (first steps chosen on PET-OMat-S v1.0.0, corrected to them), in the DFT code (75 atoms): 257 s on 8 vCPUs (AMD EPYC 9755).", "r²SCAN+rVV10 points that relax a cluster (first steps chosen on PET-MAD-S v1.6.0, corrected to them), in the DFT code, 2 runs (75 atoms): 245 to 811 s each on 8 vCPUs (AMD EPYC 9755).", "r²SCAN+rVV10 points that relax a cluster, in the DFT code (75 atoms): 18 s on 8 vCPUs (AMD EPYC 9755).", "r²SCAN+rVV10 points that relax a cluster, with the search for lower states (first steps chosen on PET-OMat-S v1.0.0, corrected to them), in the DFT code (75 atoms): 284 s on 16 vCPUs (Intel Xeon).", "r²SCAN+rVV10 points that relax a cluster, with the search for lower states, in the DFT code (75 atoms): 186 s on 16 vCPUs (Intel Xeon 6975P-C).", "PBEsol points that relax a cluster, with the search for lower states (first steps chosen on PET-OMat-S v1.0.0, corrected to them), in the DFT code (75 atoms): 266 s on 16 vCPUs (AMD EPYC 9755).", "rev-vdW-DF2 points that relax a cluster, with the search for lower states (first steps chosen on PET-OMat-S v1.0.0, corrected to them), in the DFT code (75 atoms): 332 s on 16 vCPUs (Intel Xeon).", "r²SCAN+rVV10 single points of a cluster lifted off its slab, with the search for lower states, in the DFT code, 2 runs (3 atoms): 99 to 156 s each on 8 vCPUs (AMD EPYC 9755).", "PBEsol points that relax a cluster, with the search for lower states, in the DFT code (75 atoms): 166 s on 16 vCPUs (Intel Xeon).", "rev-vdW-DF2 points that relax a cluster, with the search for lower states, in the DFT code (75 atoms): 170 s on 16 vCPUs (Intel Xeon)."]}